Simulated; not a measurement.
{"series": "Local modes of C_N–C_Si in β-Si₃N₄, by charge", "what_changes": "the charge", "about": "These values are gathered from the members' own records, and the series may have further members that aren't given here. A pair of members is compared in the methods that have both. The methods disagree on it if two put it in opposite orders, each by more than any stated margin, and it's otherwise too close to tell if one is within that margin. Signs are counted likewise. A percentage is null where the mean size is within the margin. Agreement between methods doesn't show that they're right.", "quantities": [{"quantity": "the harmonic wavenumber of the highest local vibrational mode of the defect's light atoms and their neighbours, in cm⁻¹", "methods_and_checks": ["Plane-wave PAW DFT in VASP, by finite displacements, in cells of 64 to 224 sites. Each method relaxes the defect itself, on one fixed lattice. A mode counts as local only outside the host's phonon bands, so a defect with none may still vibrate faster than one whose mode lies in a gap between them. Another method's value is for the mode that is highest in r²SCAN, though it may not be that method's own highest. It's r²SCAN's value times their ratio, which may be from a smaller cell or fewer k-points. A small v is a vacancy. For modes of heavier atoms, r²SCAN passed a check against 45 measured lines in semiconductors, with none in an oxide. It found no mode for one. Its harmonic values of the rest were 2.0% off on average and 9% at worst, and its changes between defects in one host were 8% off, with the right sign in 269 of the 270 that were over 3%. HSE06 was about 2% off, and PBEsol and RPBE 3 to 4% too low."], "members": [{"member": "-3", "note": "In r²SCAN it lies 30% above the host's phonon bands. The light atom with the largest share is C (54%), which is nearest to C at 1.37 Å and Si at 1.82 Å.", "r²SCAN": 1458.0, "HSE06": 1492.0, "PBEsol": 1450.0, "RPBE": 1452.0}, {"member": "-1", "note": "In r²SCAN it lies 32% above the host's phonon bands. The light atom with the largest share is C (50%), which is nearest to C at 1.37 Å and N at 1.46 Å.", "r²SCAN": 1481.0, "HSE06": 1512.0, "PBEsol": 1466.0, "RPBE": 1472.0}, {"member": "0", "note": "In r²SCAN it lies in the gap between the host's phonon bands, from 735 to 854 cm⁻¹, but so near them that the longest longitudinal optical waves, which the cell lacks, may reach it. The light atom with the largest share is C (20%), which is nearest to N at 1.55 Å and N at 1.55 Å.", "r²SCAN": 768.0, "HSE06": 815.0, "PBEsol": 796.0, "RPBE": 789.0}, {"member": "+1", "note": "In r²SCAN it lies in the gap between the host's phonon bands, from 735 to 854 cm⁻¹. It's mostly a motion of the atoms about the light ones. Its form may be metastable in r²SCAN.", "r²SCAN": 823.0, "HSE06": 827.0, "RPBE": 822.0}, {"member": "+2", "note": "In r²SCAN it lies 20% above the host's phonon bands. The light atom with the largest share is C (61%), which is nearest to N at 1.37 Å and N at 1.37 Å.", "r²SCAN": 1341.0, "HSE06": 1371.0, "PBEsol": 1334.0, "RPBE": 1332.0}], "agreement": {"margin": 10.0, "all methods": {"on_each_member's_sign": {"agree": 5, "disagree": 0}, "on_each_pair's_order": {"agree": 10, "disagree": 0}}, "HSE06 against r²SCAN": {"on_each_member's_sign": {"agree": 5, "disagree": 0}, "on_each_pair's_order": {"agree": 10, "disagree": 0}, "mean_difference": 29.2, "mean_absolute_difference_as_percent_of_the_mean_size": 2.5, "mean_absolute_difference_in_changes_between_members_as_percent_of_their_mean_size": 4.4}, "RPBE against r²SCAN": {"on_each_member's_sign": {"agree": 5, "disagree": 0}, "on_each_pair's_order": {"agree": 10, "disagree": 0}, "mean_difference": -0.8, "mean_absolute_difference_as_percent_of_the_mean_size": 0.8, "mean_absolute_difference_in_changes_between_members_as_percent_of_their_mean_size": 3.3}, "PBEsol against r²SCAN": {"on_each_member's_sign": {"agree": 4, "disagree": 0}, "on_each_pair's_order": {"agree": 6, "disagree": 0}, "mean_difference": -0.5, "mean_absolute_difference_as_percent_of_the_mean_size": 1.1, "mean_absolute_difference_in_changes_between_members_as_percent_of_their_mean_size": 5.8}}}]}